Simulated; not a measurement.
{"title": "The binding of N–O pairs in NiAl", "host": {"structure": "CsCl type", "space_group": "Pm-3m (221)", "sites_in_the_supercell": 108, "its_shortest_side_Å": 12.1}, "method": "Plane-wave PAW DFT in VASP 6.6.1, at 0 K and with no zero-point energy, in one periodic supercell of the ideal crystal. The learned potential PET-MAD proposed starts, and r²SCAN relaxed them. PBEsol and RPBE are single points on those structures, scaled to each one's own volume, and might themselves prefer others. All three share r²SCAN's corrections for a denser k-mesh and for elastic images. Relaxations were at a fixed lattice, at 420 eV on a 2×2×2 Γ-centred mesh. The pairs' began shaken, and any symmetry that they nearly ended with was then made exact. The guests' values are from final single points at 500 eV, on a 4×4×4 Γ-centred mesh, with Gaussian smearing of 0.2 eV extrapolated to none. The denser mesh is 6×6×6 Γ-centred, with r²SCAN's density held, so VASP warns of its stress and forces, which aren't used. The potential relaxed 45 placings of the pair, and r²SCAN 4 of those: the nearest few, and the potential's lowest. So a lower form, or a bound one further apart, can have been missed. Sites are compared without the correction for images, with each of the host's elements equally far under its pure form, and another composition can favour another site. No run with a guest had spin.", "definitions": "A binding energy is the total energy of the two lone guests' cells, less that of the pair's cell and the perfect one, so it's positive where they attract. It's corrected for each cell's elastic energy with its periodic images, by point dipoles in an anisotropic continuum, from r²SCAN's stresses and stiffness in all three methods. Each guest is on the site that r²SCAN found lowest for it alone, of those listed as tried, and may shift in a pair. Only the lowest place of each sort is given, and another, such as a second kind of void, can lie within 0.03 eV. The host lacks only the atoms that the guests replace. No further vacancy, antisite or third guest takes part, and nothing precipitates, though any of those may lie far lower. Spins are collinear, with no spin–orbit coupling. A relaxation volume is that by which the free crystal would swell, and a moment is that in the atom's own sphere. A guest's neighbours are the host's atoms up to 0.35 Å beyond its nearest. A lone guest's offset of under 0.1 Å from its site may only be left from a shaken start.", "lab_check": "Pairs in compounds haven't been checked against measurements.", "known_errors": "The cell's size is probably the largest error. Going from 108 to 256 atoms moved r²SCAN's binding energy of the closest pair by 0.004 eV (2%) for Al–Al in Cu and 0.005 (10%) for Cu–Cu in Al, but by 0.08 (48%) for Ti–O in Al, whose greatest fell by 0.06 (60%). So one of under about 0.1 eV may be the cell's, even where the methods agree. Relaxing at the coarser settings can leave 0.02 eV, which is 20% of a weak binding of 0.1 eV. In five cases, denser meshes moved r²SCAN's by up to 0.024 eV (at most 14% of a case's largest), and the other two methods', with the shared correction, by up to 0.04 (at most 42%). In two, a higher cutoff with harder datasets moved them by up to 0.008 eV (5%). Those tests moved a lone guest's relaxation volume by up to 1.3 Å³ (20%). A harder search with the same potential, from another seed, found no lower pair in 6 of 6 cases. All these tests were in Al or Cu, but for one of the self-consistent mesh in Mo. Halving the smearing moves a binding energy by 0.005 eV on average (5% of a weak one), and by up to 0.025. No second code has repeated these values.", "host's_volume_per_atom_Å³": {"r²SCAN": 11.72, "PBEsol": 11.73, "RPBE": 12.4}, "lone_guests_in_r²SCAN": {"N": {"site": "off-centre in a vacancy of Ni", "other_sites_tried_eV_above_it": {"off-centre in a vacancy of Al": 2.28, "between the sites": 0.62}, "neighbours_Å": "1 Ni at 1.92, 4 Al at 1.94", "off_its_site_Å": 1.24, "Bader_charge": -2.23, "relaxation_volume_Å³": 1.5, "principal_elastic_dipoles_eV": [0.7, 0.7, 3.4]}, "O": {"site": "off-centre in a vacancy of Ni", "other_sites_tried_eV_above_it": {"off-centre in a vacancy of Al": 2.43, "between the sites": 1.11}, "neighbours_Å": "4 Al at 1.98, 1 Ni at 1.98", "off_its_site_Å": 1.17, "Bader_charge": -1.71, "relaxation_volume_Å³": 0.8, "principal_elastic_dipoles_eV": [0.3, 0.3, 2.2]}}, "pairs": [{"distance_Å": 2.43, "binding_energy_eV": {"r²SCAN": 0.652, "PBEsol": 0.553, "RPBE": 0.601}, "of_which_the_corrections_eV": {"for_images": 0.005, "to_the_densest_mesh": -0.021}, "r²SCAN": {"their_sites'_distance_Å": 2.86, "shared_neighbours": 2, "change_in_relaxation_volume_Å³": -0.5, "host's_largest_move_Å": 0.38, "N": {"neighbours_Å": "1 Ni at 1.86, 2 Al at 1.91, 2 Al at 1.96", "off_its_site_Å": 1.39, "Bader_charge": -2.21}, "O": {"neighbours_Å": "2 Al at 1.88, 2 Al at 2.00", "off_its_site_Å": 1.08, "Bader_charge": -1.76}}}, {"distance_Å": 2.65, "binding_energy_eV": {"r²SCAN": 0.527, "PBEsol": 0.442, "RPBE": 0.451}, "of_which_the_corrections_eV": {"for_images": 0.01, "to_the_densest_mesh": 0.006}, "r²SCAN": {"their_sites'_distance_Å": 4.05, "shared_neighbours": 2, "change_in_relaxation_volume_Å³": 0.6, "host's_largest_move_Å": 0.34, "N": {"neighbours_Å": "2 Al at 1.92, 1 Ni at 1.92, 2 Al at 1.97", "off_its_site_Å": 1.28, "Bader_charge": -2.22}, "O": {"neighbours_Å": "2 Al at 1.92, 1 Ni at 1.98, 2 Al at 2.04", "off_its_site_Å": 1.22, "Bader_charge": -1.69}}}, {"distance_Å": 2.72, "binding_energy_eV": {"r²SCAN": 1.397, "PBEsol": 1.249, "RPBE": 1.236}, "of_which_the_corrections_eV": {"for_images": 0.0, "to_the_densest_mesh": -0.009}, "r²SCAN": {"their_sites'_distance_Å": 2.86, "shared_neighbours": 0, "change_in_relaxation_volume_Å³": -2.6, "host's_largest_move_Å": 0.32, "N": {"neighbours_Å": "1 Ni at 1.90, 4 Al at 1.94", "off_its_site_Å": 1.28, "Bader_charge": -2.22}, "O": {"neighbours_Å": "4 Al at 1.92", "off_its_site_Å": 1.42, "Bader_charge": -1.79}}}, {"distance_Å": 4.3, "binding_energy_eV": {"r²SCAN": 0.122, "PBEsol": 0.113, "RPBE": 0.145}, "of_which_the_corrections_eV": {"for_images": 0.002, "to_the_densest_mesh": -0.004}, "r²SCAN": {"their_sites'_distance_Å": 4.96, "shared_neighbours": 0, "change_in_relaxation_volume_Å³": 0.7, "host's_largest_move_Å": 0.3, "N": {"neighbours_Å": "1 Al at 1.92, 1 Ni at 1.93, 3 Al at 1.94", "off_its_site_Å": 1.23, "Bader_charge": -2.23}, "O": {"neighbours_Å": "1 Al at 1.88, 2 Al at 1.92, 1 Ni at 1.98", "off_its_site_Å": 1.18, "Bader_charge": -1.68}}}], "greatest_binding_energy_of_these_eV": {"r²SCAN": 1.397, "PBEsol": 1.249, "RPBE": 1.236}, "the_methods'_agreement": {"the_closest_form": "attracts in r²SCAN, PBEsol and RPBE", "each_method's_lowest_form": "attracts in r²SCAN, PBEsol and RPBE", "methods_that_prefer_another_form_than_r²SCAN's_by_over_0.02_eV": "none"}, "pairing_constant": {"about": "The number of pairs over the product of the lone guests' numbers, all three counted per host atom, in a dilute solution at equilibrium. It's summed over the listed forms that bind, each by its number of orientations, and has no vibrational or magnetic entropy, so it's good only to an order of magnitude at best. It's less sure where a lone guest rattles on its site, as F does in Cu, whose 24 orientations could as well count as one. The guests may not move fast enough to reach it.", "log10_at_100_°C": {"r²SCAN": 18.4, "PBEsol": 16.4, "RPBE": 16.2}, "log10_at_400_°C": {"r²SCAN": 10.0, "PBEsol": 8.9, "RPBE": 8.8}}, "atoms_near_r²SCAN's_lowest_pair_Å": "N 0.00 0.00 0.00; O 0.00 2.72 0.00; Ni 0.00 -1.90 0.00; Al 1.36 2.74 1.36; Al -1.36 2.74 -1.36; Al -1.36 2.74 1.36; Al 1.36 2.74 -1.36; Al 1.37 -0.11 -1.37; Al 1.37 -0.11 1.37; Al -1.37 -0.11 1.37; Al -1.37 -0.11 -1.37; Ni 0.00 1.31 2.96; Ni 2.96 1.31 0.00; Ni -2.96 1.31 0.00; Ni 0.00 1.31 -2.96; Ni 0.00 4.13 2.92; Ni 2.92 4.13 0.00; Ni -2.92 4.13 0.00; Ni 0.00 4.13 -2.92; Ni 0.00 -1.59 -2.88; Ni 2.88 -1.59 0.00; Ni -2.88 -1.59 0.00; Ni 0.00 -1.59 2.88", "doubts": ["Each guest replaces an atom of its own. The two weren't tried in place of a single atom, which may be lower.", "Some of these results are doubtful; see the notes after them."], "notes_on_the_results": {"doubts": ["Alone, N and O are each in effect an interstitial bound to a vacancy, so part of a binding may be to the vacancy.", "r²SCAN's binding energy is still +0.12 eV in the farthest form, so further shells, and the guests' periodic images, may matter too."]}, "run_times": ["a reference's energy against its size, by r²SCAN in VASP, 3 runs (2 to 4 atoms): 86 to 297 s each on 32 vCPUs (AMD EPYC).", "a reference's energy against its size, by PBEsol in VASP (2 atoms): 44 s on 32 vCPUs (AMD EPYC).", "a reference's energy against its size, by RPBE in VASP (2 atoms): 51 s on 32 vCPUs (AMD EPYC).", "a relaxation by r²SCAN at the quick settings, in VASP, 21 runs (108 to 109 atoms): 941 to 7,756 s each on 32 vCPUs (AMD EPYC, Intel Xeon).", "the strained host, for its stiffness, by r²SCAN in VASP, 6 runs (2 atoms): 2,172 to 2,793 s each on 32 vCPUs (AMD EPYC, Intel Xeon).", "tests of the perfect cell for a distortion and a moment, by r²SCAN in VASP (108 atoms): 7,415 s on 32 vCPUs (AMD EPYC).", "a single point by r²SCAN at the final settings, and on a denser mesh with its density held, in VASP, 13 runs (108 to 109 atoms): 1,847 to 13,568 s each on 32 vCPUs (AMD EPYC, Intel Xeon).", "a search with the learned potential PET-MAD, 13 runs: 43 to 177 s each on 8 vCPUs (AMD EPYC, Intel Xeon).", "a single point by PBEsol at the final settings, in VASP, 7 runs (108 atoms): 435 to 2,729 s each on 32 vCPUs (AMD EPYC, Intel Xeon).", "a single point by RPBE at the final settings, in VASP, 7 runs (108 atoms): 656 to 2,845 s each on 32 vCPUs (AMD EPYC, Intel Xeon)."]}